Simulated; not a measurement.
{"property": "local vibrational modes of a defect", "host": "SiGe, ordered as zinc blende (the real alloy is random)", "formula": "SiGe", "defect": "an interstitial C", "symbol": "C_i", "charge": "+1", "space_group_of_the_host": "F-43m", "series": ["Local modes of an interstitial atom in SiGe, ordered as zinc blende (the real alloy is random)", "Local modes of C_i in SiGe, ordered as zinc blende (the real alloy is random), by charge", "Local modes of C_i(+1) across hosts"], "method": "Every value is calculated by DFT, and not measured, in the plane-wave PAW program VASP 6.6.1, and is in the meta-GGA r²SCAN unless it's under another method's name. The cell has 64 sites, on the lattice of r²SCAN in our DFT code, with a shifted 2×2×2 k-mesh, a cutoff of 500 eV and the PAW files C_GW_new, Ge_d and Si. Its charge has a uniform background, and its forces no correction for that. Each run began with a rough one in PBEsol, from neutral atoms, whose mismatch in charge can set off a BRMIX warning there. The form and spin that it starts from were the lowest at this charge in HSE06, in a search of many sites, shapes and spins in our DFT code, in which this charge is stable for some Fermi levels. That leaves out states whose carrier spreads into the host's bands. Such a search misses a lower form in about 4% of cases. r²SCAN relaxed that start, and moved the light atom (C#1) by ±0.02 Å along three axes. The other force constants began as the perfect supercell's in r²SCAN, with guessed springs for new bonds. Those that a local mode needs were then calculated, by further moves along it, until at least 95% of it lay along calculated moves. That analysis is by our own code. To compare methods, r²SCAN, the screened hybrid HSE06 and the GGAs PBEsol and RPBE were each set to relax the defect in a cell of 64 sites with one k-point, and to move it there along the highest of those modes, up to three (only the highest of a degenerate set), allowing for a small change in their shape. All keep that one lattice. Each method's own would change its values. There is no dispersion term, spin–orbit coupling, temperature or zero-point expansion of the lattice.", "lab_check": "For modes of heavier atoms, r²SCAN passed a check against 45 measured lines in semiconductors, with none in an oxide. It found no mode for one. Its harmonic values of the rest were 2.0% off on average and 9% at worst, and its changes between defects in one host were 8% off, with the right sign in 269 of the 270 that were over 3%. HSE06 was about 2% off, and PBEsol and RPBE 3 to 4% too low. Over both H and heavier atoms, 45 isotope shifts were 4.6% off. Most of the measured lines were read in abstracts, reviews and tables, and no mode in a gap of the host's bands was among them.", "known_error": "No larger cell was tried in this host. In silicon, a cell of this size with this k-mesh mostly gave wavenumbers up to 3% lower than one of 216 sites, and another structure for H beside Pt or Ag. Harder PAW files at 950 eV changed 115 defects' modes by 0.5% on average and 7% at most. Moving every atom changed three defects' by at most 0.2%. A mode near a band's edge can count as local in one cell and not in another, and one can be missed if it's weakly localised, above all in a gap, or if it lies mostly on a displaced neighbour. Under 1,000 cm⁻¹ HSE06's values, which come from its forces, are now and then rough. ", "definitions": "A local mode here lies outside the perfect crystal's phonon bands (over 1% above their top, or in a gap and 2.5% clear of them), and has at least 30% of its kinetic energy on the light atoms and their neighbours. The defect's other atoms may have modes of their own, which are given apart, and only where they were calculated and lie over 2% above the bands. The point group is that of the atoms within about 3 Å of the defect, to 0.05 Å. Modes that it makes degenerate are given as one, at their mean, since the cell's shape and its k-points can split them, and can lower the point group too. Wavenumbers are harmonic unless they're called anharmonic, and are for each element's commonest isotope. Whether a mode shows in infrared absorption or Raman scattering isn't calculated. A light atom's force constants and own wavenumbers are with every other atom held, along its three principal axes, and aren't lines of a spectrum. Its quartiles are those of the wavenumbers among which its kinetic energy along that axis is shared once all atoms move. Inside the host's bands these are rough, since they rest mostly on the perfect crystal's force constants, and are no sharp lines. A small v is a vacancy.", "notes": ["The perfect host's force constants were calculated with the PAW file Ge_d_GW in place of Ge_d."], "structure_in_r²SCAN": {"shape": "One C lies between the sites, with 2 Si at 1.84 Å and 1 Ge at 1.87 Å.", "point_group": "C2v", "atoms_Å": {"C#1": "0.000 0.000 0.000", "Si#2": "1.247 1.246 0.525", "Si#3": "-1.246 -1.247 0.525", "Ge#4": "0.000 0.000 -1.868"}, "largest_force_left_eV/Å": 0.005}, "electrons_in_r²SCAN": {"net_spin_μB": 1, "moments_in_the_atoms'_spheres_μB": {"C#1": 0.35}, "least_gap_within_one_spin_at_the_k_point_eV": 0.73, "energies_of_other_net_spins_above_it_unrelaxed_with_64_sites_and_one_k_point_eV": {"3 μB": 0.85}}, "top_of_the_host's_phonon_bands_in_r²SCAN": "416 cm⁻¹, from the force constants of a perfect cell of 216 sites.", "local_modes": [{"r²SCAN_wavenumber_cm⁻¹": 882, "degeneracy": 1, "lies": "112% above the host's phonon bands", "shares_of_its_kinetic_energy": {"C#1": 0.82, "Si#2": 0.09, "Si#3": 0.09}, "moves_for_a_longest_of_1": {"C#1": "-0.71 -0.71 0.00", "Si#2": "0.15 0.15 0.06", "Si#3": "0.15 0.15 -0.06"}, "changes_of_bonds_with_those_moves": {"C#1–Si#2": 1.18, "C#1–Si#3": -1.18}, "direction_of_C#1's_move": "0° from a ⟨110⟩ direction", "isotopes_in_r²SCAN": [{"change": "¹³C in place of ¹²C at C#1", "wavenumber_cm⁻¹": 854, "shift_cm⁻¹": -28.3}], "by_method_with_64_sites_and_one_k_point_cm⁻¹": {"r²SCAN": 899, "HSE06": 895, "PBEsol": 915, "RPBE": 909}, "methods'_range_as_%_of_their_mean": 2.3}, {"r²SCAN_wavenumber_cm⁻¹": 722, "degeneracy": 1, "lies": "74% above the host's phonon bands", "motion": "It mainly stretches Ge#4–C#1.", "shares_of_its_kinetic_energy": {"C#1": 0.88, "Ge#4": 0.09}, "moves_for_a_longest_of_1": {"C#1": "0.00 0.00 1.00", "Si#2": "-0.05 -0.05 -0.04", "Si#3": "0.05 0.05 -0.04", "Ge#4": "0.00 0.00 -0.13"}, "changes_of_bonds_with_those_moves": {"C#1–Si#2": -0.36, "C#1–Si#3": -0.36, "C#1–Ge#4": 1.13}, "direction_of_C#1's_move": "0° from a ⟨100⟩ direction", "isotopes_in_r²SCAN": [{"change": "¹³C in place of ¹²C at C#1", "wavenumber_cm⁻¹": 697, "shift_cm⁻¹": -25.0}], "by_method_with_64_sites_and_one_k_point_cm⁻¹": {"r²SCAN": 714, "HSE06": 725, "PBEsol": 685, "RPBE": 682}, "methods'_range_as_%_of_their_mean": 6.1}, {"r²SCAN_wavenumber_cm⁻¹": 429, "degeneracy": 1, "lies": "3% above the host's phonon bands", "motion": "It's mostly a motion of other atoms, with under a tenth of its kinetic energy on C#1.", "shares_of_its_kinetic_energy": {"Si#3": 0.37, "Si#2": 0.37, "Ge#4": 0.04}, "moves_for_a_longest_of_1": {"C#1": "0.01 -0.01 0.17", "Si#2": "0.66 0.68 0.33", "Si#3": "-0.68 -0.66 0.33", "Ge#4": "0.00 0.00 -0.21"}, "changes_of_bonds_with_those_moves": {"C#1–Si#2": 0.95, "C#1–Si#3": 0.95, "C#1–Ge#4": 0.38}, "by_method_with_64_sites_and_one_k_point_cm⁻¹": {"r²SCAN": 436, "HSE06": 439, "PBEsol": 430, "RPBE": 433}, "methods'_range_as_%_of_their_mean": 2.1}, {"r²SCAN_wavenumber_cm⁻¹": 278, "degeneracy": 1, "lies": "in the gap between the host's phonon bands, from 244 to 345 cm⁻¹", "shares_of_its_kinetic_energy": {"C#1": 0.8}, "moves_for_a_longest_of_1": {"C#1": "0.71 -0.71 0.00", "Si#2": "0.05 -0.05 0.00", "Si#3": "0.05 -0.05 0.00"}, "direction_of_C#1's_move": "0° from a ⟨110⟩ direction", "isotopes_in_r²SCAN": [{"change": "¹³C in place of ¹²C at C#1", "wavenumber_cm⁻¹": 269, "shift_cm⁻¹": -8.8}]}], "light_atoms_in_r²SCAN": [{"atom": "C#1", "neighbours_Å": {"Si#2": 1.839, "Si#3": 1.839, "Ge#4": 1.868}, "principal_axes": [{"axis": "0.71 0.71 0.00", "force_constant_eV/Å²": 28.4, "own_wavenumber_cm⁻¹": 802, "quartiles_cm⁻¹": [880, 880, 880]}, {"axis": "0.00 0.00 1.00", "force_constant_eV/Å²": 20.5, "own_wavenumber_cm⁻¹": 681, "quartiles_cm⁻¹": [720, 720, 720]}, {"axis": "-0.71 0.71 0.00", "force_constant_eV/Å²": 3.5, "own_wavenumber_cm⁻¹": 282, "quartiles_cm⁻¹": [280, 280, 280]}]}], "bonds_by_method_with_64_sites_and_one_k_point_Å": {"mean from C#1 to Si#2 and Si#3": {"r²SCAN": 1.836, "HSE06": 1.84, "PBEsol": 1.827, "RPBE": 1.832}}, "host_crystal": {"primitive_cell_Å": ["2.7734 -2.7734 0.0000", "-2.7734 0.0000 -2.7734", "2.7734 2.7734 0.0000"], "supercell_matrices": {"64 sites": [[2, 4, 2], [2, 0, 2], [2, 0, -2]]}}, "run_times": ["r²SCAN relaxation, force constants and local modes, in VASP, in the small cell, on a 2×2×2 k-mesh (65 atoms): 7,973 s on 32 vCPUs (AMD EPYC).", "r²SCAN relaxation and displacements, in VASP, in the small cell (65 atoms): 1,687 s on 16 vCPUs (Intel Xeon).", "HSE06 relaxation and displacements, in VASP, in the small cell (65 atoms): 4,270 s on 32 vCPUs (AMD EPYC).", "PBEsol relaxation and displacements, in VASP, in the small cell (65 atoms): 901 s on 16 vCPUs (AMD EPYC).", "RPBE relaxation and displacements, in VASP, in the small cell (65 atoms): 574 s on 16 vCPUs (AMD EPYC).", "r²SCAN single point at another spin, in VASP, in the small cell (65 atoms): 157 s on 16 vCPUs (AMD EPYC)."]}